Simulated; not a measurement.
{"series": "Ordered monolayers: R–PO(OH)₂ → RPO₃H* + ½ H₂; bare TiN(100); 2.80 molecules per nm²", "what_changes": "the tail", "about": "These values are gathered from the members' own records, and the series may have further members that aren't given here. A pair of members is compared in the methods that have both. The methods disagree on it if two put it in opposite orders, each by more than any stated margin, and it's otherwise too close to tell if one is within that margin. Signs are counted likewise. A percentage is null where the mean size is within the margin. Agreement between methods doesn't show that they're right.", "quantities": [{"quantity": "the energy of the equation, per molecule, in eV", "methods_and_checks": ["Plane-wave PAW DFT in VASP 6.6.1, at 0 K with no vibrations. rev-vdW-DF2 relaxed the structures, and r²SCAN+rVV10, optB88-vdW and BEEF-vdW are single points on those. These calculations missed our marks against measured monolayers, as their changes of work function are off by 69 to 87%, mostly too negative, and their energies are unchecked. A second, harder search of 55 random layers found a packing over 0.1 eV lower for 3 of them, by up to 0.3 eV (16%). It moved their changes of work function, which depend strongly on the packing, by about 0.14 eV (12%) on average, and by up to 1.6 eV."], "members": [{"member": "R = 1H,1H,2H,2H-perfluorohexyl", "rev-vdW-DF2": -3.17, "r²SCAN+rVV10": -3.58, "optB88-vdW": -3.61, "BEEF-vdW": -3.03}, {"member": "R = pentafluorophenyl", "rev-vdW-DF2": -3.11, "r²SCAN+rVV10": -3.48, "optB88-vdW": -3.49, "BEEF-vdW": -2.92}, {"member": "R = 1H,1H,2H,2H-perfluorodecyl", "rev-vdW-DF2": -3.35, "r²SCAN+rVV10": -3.81, "optB88-vdW": -4.01, "BEEF-vdW": -3.4}], "agreement": {"margin": 0.1, "all methods": {"on_each_member's_sign": {"agree": 3, "disagree": 0}, "on_each_pair's_order": {"agree": 2, "disagree": 0, "too_close_to_tell": 1}}, "r²SCAN+rVV10 against rev-vdW-DF2": {"on_each_member's_sign": {"agree": 3, "disagree": 0}, "on_each_pair's_order": {"agree": 2, "disagree": 0, "too_close_to_tell": 1}, "mean_difference": -0.413, "mean_absolute_difference_as_percent_of_the_mean_size": 12.9, "mean_absolute_difference_in_changes_between_members_as_percent_of_their_mean_size": 37.5}, "optB88-vdW against rev-vdW-DF2": {"on_each_member's_sign": {"agree": 3, "disagree": 0}, "on_each_pair's_order": {"agree": 2, "disagree": 0, "too_close_to_tell": 1}, "mean_difference": -0.493, "mean_absolute_difference_as_percent_of_the_mean_size": 15.4, "mean_absolute_difference_in_changes_between_members_as_percent_of_their_mean_size": 116.7}, "BEEF-vdW against rev-vdW-DF2": {"on_each_member's_sign": {"agree": 3, "disagree": 0}, "on_each_pair's_order": {"agree": 2, "disagree": 0, "too_close_to_tell": 1}, "mean_difference": 0.0933, "mean_absolute_difference_as_percent_of_the_mean_size": 3.9, "mean_absolute_difference_in_changes_between_members_as_percent_of_their_mean_size": 100.0}}}, {"quantity": "the change of work function, in eV", "methods_and_checks": ["Plane-wave PAW DFT in VASP 6.6.1, at 0 K with no vibrations. rev-vdW-DF2 relaxed the structures, and r²SCAN+rVV10, optB88-vdW and BEEF-vdW are single points on those. These calculations missed our marks against measured monolayers, as their changes of work function are off by 69 to 87%, mostly too negative, and their energies are unchecked. A second, harder search of 55 random layers found a packing over 0.1 eV lower for 3 of them, by up to 0.3 eV (16%). It moved their changes of work function, which depend strongly on the packing, by about 0.14 eV (12%) on average, and by up to 1.6 eV."], "members": [{"member": "R = 1H,1H,2H,2H-perfluorohexyl", "rev-vdW-DF2": 0.55, "r²SCAN+rVV10": 0.65, "optB88-vdW": 0.59, "BEEF-vdW": 0.7}, {"member": "R = pentafluorophenyl", "rev-vdW-DF2": 0.96, "r²SCAN+rVV10": 1.04, "optB88-vdW": 1.0, "BEEF-vdW": 1.1}, {"member": "R = 1H,1H,2H,2H-perfluorodecyl", "rev-vdW-DF2": 0.97, "r²SCAN+rVV10": 1.09, "optB88-vdW": 1.02, "BEEF-vdW": 1.12}], "agreement": {"margin": 0.3, "all methods": {"on_each_member's_sign": {"agree": 3, "disagree": 0}, "on_each_pair's_order": {"agree": 2, "disagree": 0, "too_close_to_tell": 1}}, "r²SCAN+rVV10 against rev-vdW-DF2": {"on_each_member's_sign": {"agree": 3, "disagree": 0}, "on_each_pair's_order": {"agree": 2, "disagree": 0, "too_close_to_tell": 1}, "mean_difference": 0.1, "mean_absolute_difference_as_percent_of_the_mean_size": 12.1, "mean_absolute_difference_in_changes_between_members_as_percent_of_their_mean_size": null}, "optB88-vdW against rev-vdW-DF2": {"on_each_member's_sign": {"agree": 3, "disagree": 0}, "on_each_pair's_order": {"agree": 2, "disagree": 0, "too_close_to_tell": 1}, "mean_difference": 0.0433, "mean_absolute_difference_as_percent_of_the_mean_size": 5.2, "mean_absolute_difference_in_changes_between_members_as_percent_of_their_mean_size": null}, "BEEF-vdW against rev-vdW-DF2": {"on_each_member's_sign": {"agree": 3, "disagree": 0}, "on_each_pair's_order": {"agree": 2, "disagree": 0, "too_close_to_tell": 1}, "mean_difference": 0.147, "mean_absolute_difference_as_percent_of_the_mean_size": 17.7, "mean_absolute_difference_in_changes_between_members_as_percent_of_their_mean_size": null}}}]}